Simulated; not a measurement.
{"property": "nucleation of a metal on a surface: a small cluster, flat against heaped", "metal": "Ti", "atoms": 3, "substrate": "bare TaC(100)", "series": ["Ti clusters on bare TaC(100), by the number of atoms", "Clusters of 3 atoms on bare TaC(100), by the metal", "Clusters of 3 Ti atoms, by the substrate"], "slab": "The slab was cut from the bulk crystal, with 4 atomic layers. The lowest 2 are held at the bulk's places. Its cell has 104 atoms. ", "method": "Plane-wave PAW DFT, with a dipole correction, a 3×3 k-mesh and 0.15 eV of Gaussian smearing, from which the energies are extrapolated to none. r²SCAN+rVV10 (cutoff 450 eV) chose the structures. RPBE (420 eV) and PBEsol (420 eV) relaxed those again wherever they give a value, with no wider search. All are on r²SCAN+rVV10's lattice. In the DFT code each final energy had a search for lower electronic states with collinear spins, which doesn't try every magnetic order. There is no spin–orbit, zero-point or thermal term, and no vibrations were calculated. The free atom is in each method's lowest state, which needn't be the real atom's.", "search": "The learned potentials PET-MAD-S v1.6.0 and PET-OMat-S v1.0.0 (with D3) and a third one relaxed 370 random, grown and altered starts, and any that split or came within 4.3 Å of its periodic image was dropped. r²SCAN+rVV10 at 450 eV on a 2×2 k-mesh shifted off Γ began to relax 11 of their low structures, and went on with 5, of which 1 had the full settings. A potential also chose some of the relaxations' steps, but every structure here ends on DFT's own forces (at most 0.06 eV/Å, or 0.08 in the other relaxed methods).", "definitions": "A cluster is heaped if an atom sits on top of others, or stands over 1.2 Å above one and clearly further from the slab, so an upright one counts. Any other is called flat, and can be tilted, puckered or even three-dimensional. Either may be a saddle. One under which a bond of the slab has parted counts apart, as reacted. Reactions, alloying and defects weren't searched for. But for their difference, the energies are of the lower of flat and heaped, and a positive binding is a gain.", "known_errors": "This method missed our own marks against measurements. In r²SCAN+rVV10, dimers' binding on metals had a median error of 47% (0.09 eV; always guessing the measured median gives 34%), too strong in 6 of 14, with the right sign in 10 of 11 changes over 0.1 eV. Lone atoms' binding, nearly all on metals, had a median error of 26% (0.53 eV; always guessing the measured median gives 15%), too strong in 21 of 26, with the right sign in 48 of 62 changes over 0.1 eV. Whether the flat cluster of six is the lower gave the observed wetting in 50 of 59 pairs, and wrongly said 'wets' in 9 and 'does not wet' in 0, while guessing that metals alone are wetted gets 50. No nitride, silica or passivated face was among these. A search of twice the effort from another seed, on 25 random pairs of this sort, ended over 0.1 eV lower for 8 of 129 structures and as much higher for 1 (by at most 1.2 eV, or 11% of that one's binding against free atoms). It found 6 forms that the first hadn't, and missed 3. With a denser mesh (and a metal one layer thicker) or a wider sheet, the binding per atom of 12 clusters of four against free atoms moved by at most 0.09 eV (2%). Heaped less flat moved by at most 0.11 eV (10% of its mean size), but for one case whose new search missed the lowest heap, by 2.0 eV.", "energies_eV": {"binding per atom, against lone adatoms": {"r²SCAN+rVV10": 0.6, "RPBE": 0.63, "PBEsol": 0.71}, "binding of the last atom, against a lone adatom": {"r²SCAN+rVV10": 0.92, "RPBE": 0.89, "PBEsol": 1.0}, "energy per atom over the bulk metal": {"r²SCAN+rVV10": 0.71, "RPBE": 0.83, "PBEsol": 0.79}, "binding per atom, against free atoms": {"r²SCAN+rVV10": 4.16, "RPBE": 3.98, "PBEsol": 5.03}}, "agreement_on_the_sign": {"binding per atom, against lone adatoms": "all 3 methods agree"}, "forms_not_found": {"heaped": "The potentials' search gave no heaped structure, so DFT tried none."}, "structures_in_r²SCAN+rVV10": {"surface_cell_ang": [[11.35, 0.0], [0.0, 11.35]], "flat": {"shape": "planar", "raised_atoms": 0, "distances_between_neighbours_ang": [2.65, 2.72], "each_atom's_nearest_in_the_slab_ang": ["C 2.02", "C 1.98", "C 2.01"], "heights_over_the_clean_slab's_highest_atom_but_H_ang": [1.96, 1.9, 1.95], "largest_move_of_a_slab_atom_but_H_ang": 0.13, "bader_charge_e": 1.9, "atoms'_Hirshfeld_moments_muB": [1.2, 1.1, 1.1], "moment_of_the_cell_muB": 3.8, "work_function_eV": 3.27, "binding_within_the_cluster_lifted_off_and_frozen_eV": 2.9, "binding_of_that_frozen_cluster_to_the_slab_eV": 9.58, "distance_to_its_periodic_image_ang": 7.8, "atoms_from_its_middle_ang": ["Ti -1.65 -0.94 0.03", "Ti -0.25 1.31 -0.04", "Ti 1.89 -0.37 0.01"], "nearest_slab_atoms_ang": ["C -0.27 1.44 -2.01", "C 2.36 -0.32 -1.95", "C -2.02 -1.19 -1.94", "Ta 0.18 -0.84 -2.06", "Ta -2.53 1.03 -2.03", "Ta 1.98 1.92 -2.02", "Ta -0.71 3.67 -2.07", "Ta 2.82 -2.55 -2.08", "Ta -1.58 -3.43 -2.08"]}}, "lone_adatom": {"binding_against_the_free_atom_eV": {"r²SCAN+rVV10": 3.57, "RPBE": 3.35, "PBEsol": 4.33}, "in_r²SCAN+rVV10": {"each_atom's_nearest_in_the_slab_ang": ["C 1.93"], "heights_over_the_clean_slab's_highest_atom_but_H_ang": [1.89], "largest_move_of_a_slab_atom_but_H_ang": 0.14, "bader_charge_e": 0.72, "atoms'_Hirshfeld_moments_muB": [1.2], "moment_of_the_cell_muB": 1.4, "work_function_eV": 3.16}}, "free_atom's_unpaired_electrons": {"r²SCAN+rVV10": 4.0, "RPBE": 3.7, "PBEsol": 4.0}, "bulk_metal_cohesive_energy_eV": {"r²SCAN+rVV10": 4.87, "RPBE": 4.81, "PBEsol": 5.82}, "clean_slab_in_r²SCAN+rVV10": {"work_function_eV": 3.57}, "other_runs": "Those of the lone adatom, the clean slab and the other references are in this pair's record of two atoms, and each smaller cluster's in its own.", "run_times": ["relaxations with a learned potential, and not DFT, 3 runs (107 atoms): 1 to 18 s each on one shared H100.", "search for a cluster's structures on the learned potential PET-MAD-S v1.6.0 (107 atoms): 474 s on 8 vCPUs (AMD EPYC).", "search for a cluster's structures on the learned potential PET-OMat-S v1.0.0 (107 atoms): 428 s on 8 vCPUs (AMD EPYC).", "r²SCAN+rVV10 points of a first look at a cluster, in the DFT code, 3 runs (107 atoms): 382 to 703 s each on 16 vCPUs (Intel Xeon).", "r²SCAN+rVV10 points of a first look at a cluster (first steps chosen on PET-MAD-S v1.6.0, corrected to them), in the DFT code, 3 runs (107 atoms): 340 to 579 s each on 16 vCPUs (AMD EPYC, Intel Xeon 6975P-C).", "r²SCAN+rVV10 points of a first look at a cluster (first steps chosen on PET-OMat-S v1.0.0, corrected to them), in the DFT code, 5 runs (107 atoms): 314 to 1,907 s each on 16 vCPUs (AMD EPYC, AMD EPYC 9755, Intel Xeon).", "r²SCAN+rVV10 points that relax a cluster (first steps chosen on PET-MAD-S v1.6.0, corrected to them), in the DFT code, 2 runs (107 atoms): 276 to 1,205 s each on 16 vCPUs (Intel Xeon).", "r²SCAN+rVV10 points that relax a cluster, in the DFT code (107 atoms): 919 s on 16 vCPUs (AMD EPYC 9755).", "r²SCAN+rVV10 points that relax a cluster (first steps chosen on PET-OMat-S v1.0.0, corrected to them), in the DFT code (107 atoms): 409 s on 16 vCPUs (AMD EPYC).", "r²SCAN+rVV10 points that relax a cluster, with the search for lower states (first steps chosen on PET-MAD-S v1.6.0, corrected to them), in the DFT code (107 atoms): 3,547 s on 32 vCPUs (AMD EPYC 9755).", "RPBE points that relax a cluster, with the search for lower states (first steps chosen on PET-MAD-S v1.6.0, corrected to them), in the DFT code (107 atoms): 1,753 s on 32 vCPUs (AMD EPYC 9755).", "PBEsol points that relax a cluster, with the search for lower states (first steps chosen on PET-MAD-S v1.6.0, corrected to them), in the DFT code (107 atoms): 850 s on 32 vCPUs (Intel Xeon).", "r²SCAN+rVV10 single points of a cluster lifted off its slab, with the search for lower states, in the DFT code (3 atoms): 768 s on 8 vCPUs (AMD EPYC 9755)."]}